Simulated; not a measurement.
{"formula": "La11Zn4Al9", "space_group": "Cmmm", "property": "magnetic ground state among collinear orders", "method": {"name": "r²SCAN", "program": "dft", "known_error": "On metals with no moment on V to Ni or in an f shell in our tests, it told rightly whether a magnet has a net moment or is an antiferromagnet in 4 of 7, gave moments to 7 of 18 that have no magnetic order, and made weak magnets' moments several times too large. Its competing phases and elements may have used any of our builds. Put on one zero, their energies agreed within 0.13 meV per atom in nine of ten, but about one magnetic run in fifty ended in another state."}, "notes": ["The moments are spins alone, and a site's is that within a sphere whose radius is about 0.4 of its atom's shortest bond.", "A label such as La2 counts that element's sites, in the structure's order.", "The polarisation is averaged over about 0.1 eV."], "caution": "Some of these results are doubtful; see the notes after them.", "values": {"magnetic_order": "ferromagnetic", "kind_of_order_is_decided_in_this_method": false, "net_moment_μB_per_formula_unit": 1.05, "magnetisation_T": 0.02, "site_moments_μB": {"La2": 0.07, "La4": 0.05}, "spin_polarisation_at_fermi_level_percent": 6, "list_of_orders": [{"order": "parallel spins", "energy_meV_per_magnetic_atom": 0}, {"order": "no moments", "energy_meV_per_magnetic_atom": 3.3}]}, "structure": {"cell": {"a": 14.623, "b": 22.053, "c": 3.895}, "sites": [["La", "2a", 0, 0, 0], ["La", "4g", 0.3039, 0, 0], ["La", "4i", 0, 0.1615, 0], ["La", "4i", 0, 0.3714, 0], ["La", "8p", 0.2283, 0.1796, 0], ["Zn", "8q", 0.1579, 0.396, 0.5], ["Al", "2c", 0.5, 0, 0.5], ["Al", "8q", 0.0978, 0.2711, 0.5], ["Al", "8q", 0.1509, 0.0699, 0.5]], "relaxed_in": "r²SCAN", "starting_structure": "a guess, made by putting other elements into a known structure and scaling its cell"}, "ground_state": {"method": "r²SCAN", "program": "dft", "energy_above_hull_meV_per_atom": 87}, "notes_on_the_results": {"notes": ["By their coarse meshes of k-points, the list's energies can be several meV off.", "The magnetic order is undecided, since the lowest states are too close to rank with confidence. One of them has no moments, and the values are for another. DFT often gives a metal weak moments that the real one lacks, so this one's may not be real.", "No state is clearly lower than this one, of those found from seven collinear starts. The list's distances and energies, per magnetic atom, are from rougher runs with fewer k-points, on the structure relaxed from parallel spins. With the full k-points, and relaxed only where that promised a gain, the best other state lies 2.1 meV per magnetic atom higher. Most of the moment lies outside the spheres of the atoms that count as magnetic, so these energies aren't couplings between those atoms' spins. One rougher run, whose opposed spins are slight within the atomic spheres, ended 1.1 meV per magnetic atom below parallel spins, and isn't counted among the other states. The atoms that count as magnetic here are 4/11 of the La."]}}